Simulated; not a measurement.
{"formula": "Zr2(AsO4)2(SO4)", "space_group": "Cc", "property": "elastic stiffness", "method": {"name": "r²SCAN, from the stresses under small strains with the atoms relaxed, at 0 K", "program": "dft", "known_error": "In our tests of r²SCAN on semiconductors and insulators without moments, the bulk modulus was typically 6% from the measured one (167 crystals), and the shear modulus 4%, mostly too high (57)."}, "notes": ["The remaining notes are on the crystal's structure and ground state.", "The gap in r²SCAN is typically 20 to 30% too narrow, by our tests."], "caution": "Some of these results are doubtful; see the notes after them.", "values": {"bulk_modulus_GPa": null, "shear_modulus_GPa": null, "young_modulus_GPa": null, "poisson_ratio": null, "elastically_stable": null, "elastic_constants_GPa": null, "density_g_per_cm3": 3.28}, "structure": {"cell": {"a": 15.837, "b": 9.092, "c": 9.525, "beta": 124.76}, "sites": [["Zr", "4a", 0, 0.2485, 0], ["Zr", "4a", 0.2227, 0.2493, 0.6481], ["As", "4a", 0.1065, 0.032, 0.8182], ["As", "4a", 0.253, 0.3945, 0.3323], ["S", "4a", 0.4692, 0.1085, 0.8229], ["O", "4a", 0.0233, 0.0709, 0.1476], ["O", "4a", 0.0377, 0.1417, 0.8588], ["O", "4a", 0.0625, 0.3224, 0.4693], ["O", "4a", 0.1433, 0.3247, 0.1662], ["O", "4a", 0.1772, 0.1351, 0.7772], ["O", "4a", 0.1857, 0.0751, 0.486], ["O", "4a", 0.2591, 0.3742, 0.5121], ["O", "4a", 0.2568, 0.4256, 0.8017], ["O", "4a", 0.3484, 0.3028, 0.3446], ["O", "4a", 0.3789, 0.1775, 0.8056], ["O", "4a", 0.4684, 0.0496, 0.3555], ["O", "4a", 0.4634, 0.1274, 0.6647]], "relaxed_in": "r²SCAN", "starting_structure": "a guess, made by putting other elements into another crystal's structure, and relaxing or resizing it with learned potentials"}, "ground_state": {"method": "r²SCAN", "program": "dft", "energy_above_hull_meV_per_atom": 0, "magnetic_order": "none"}, "notes_on_the_results": {"notes": ["A strain of about 1% moves atoms by up to 0.33 Å, too far for the stresses to be taken as linear in it, so there are no reliable elastic constants. The crystal is very soft along that motion, or unstable. Atoms of the site O4, counting that element's sites in the structure's order, move furthest, one of them roughly along c, under the strain ε₅ = +1.5%, ε₆ = −1.5% (x along a and y in the plane of a and b).", "A linear fit to the stresses all the same gives, in GPa, C₁₁ = 109, C₁₂ = 47.2, C₁₃ = 42.7, C₂₂ = 102, C₂₃ = 44.4, C₃₃ = 47.1, C₄₄ = 34.5, C₅₅ = 25.2, C₆₆ = 33.6, C₁₅ = −2.8, C₂₅ = −3.3, C₃₅ = −9.6, C₄₆ = −8.6 (atoms relaxed under strains of about 1%, x along a and y in the plane of a and b). Hill's mean of those gives a bulk modulus of 50.9 GPa and a shear modulus of 23.1 GPa. These numbers may be far off, and don't count as results."]}, "run_times": {"this_property": ["r²SCAN relaxation in a fixed cell for the elastic constants, 8 runs (34 atoms, 36 k-points): from 81 s (6 steps) to 3.7 min (9 steps) on 16 vCPUs, summing to 16 min."]}}